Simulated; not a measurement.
{"formula": "Mg3Rh2Al7", "space_group": "C2/c", "property": "plasma frequency and Fermi velocity", "method": {"name": "r²SCAN", "program": "The DFT code and BoltzTraP2 26.3.1", "known_error": "In our tests on 28 metals, its plasma frequencies missed the measured ones by 13% in the median and were mostly too high, most of all in the magnets Fe and FeSn, at 1.7 and 2.6 times the measured."}, "notes": ["BoltzTraP2 interpolated the bands from 2647 irreducible k-points. The sums over the Fermi surface are at 300 K, without spin–orbit coupling. The plasma frequency is Drude's, unscreened. All electrons are taken to have one mean free path λ, which isn't calculated. Correlations that make electrons heavier are left out."], "structure": {"cell": {"a": 9.269, "b": 9.481, "c": 9.71, "beta": 93.78}, "sites": [["Mg", "4e", 0, 0.1429, 0.25], ["Mg", "8f", 0.1998, 0.442, 0.3073], ["Rh", "8f", 0.2459, 0.2773, 0.8489], ["Al", "4e", 0, 0.7606, 0.25], ["Al", "8f", 0.0733, 0.3764, 0.0158], ["Al", "8f", 0.1189, 0.0743, 0.9708], ["Al", "8f", 0.2138, 0.3416, 0.5968]], "relaxed_in": "r²SCAN", "starting_structure": "a guess, made by putting other elements into a known structure and scaling its cell"}, "values": {"plasma_frequency_eV": 3.39, "rms_fermi_velocity_1e5_m_per_s": 5.12, "resistivity_times_mean_free_path_1e-16_ohm_m2": 23.5, "lowest_plasma_frequency_eV": 2.9, "highest_plasma_frequency_eV": 3.85, "resistivity_times_mean_free_path_along_best_axis_1e-16_ohm_m2": 19.9, "resistivity_times_mean_free_path_along_worst_axis_1e-16_ohm_m2": 30.6}, "ground_state": {"method": "r²SCAN", "program": "dft", "energy_above_hull_meV_per_atom": 33, "magnetic_order": "none"}, "notes_on_the_results": {"notes": ["The plasma frequency is 3.85 eV normal to the bc plane, 3.37 along b and 2.90 along c, with a root mean square of 3.39. On their own k-mesh, these sums have 0.30 states per eV and atom at the Fermi level.", "The resistivity times λ is 19.9 × 10⁻¹⁶ Ω m² normal to the bc plane, 22.4 along b and 30.6 along c, with a harmonic mean of 23.5."]}, "run_times": {"this_property": ["r²SCAN single point with band energies, 12 runs (24 atoms, 108 k-points): from 11 s (bands at 57 k-points) to 65 s (bands at 883 k-points) on 16 vCPUs (AMD EPYC), summing to 8.3 min.", "BoltzTraP2, band interpolation and Boltzmann transport, 5 runs (24 atoms, 9 bands): from 2 s (57 irreducible k-points) to 31 s (2,647 irreducible k-points) on 4 vCPUs (Intel Xeon), summing to 47 s.", "Together these used 2.3 vCPU-hours."]}}